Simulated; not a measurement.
{"formula": "LiPd(IO3)4", "space_group": "P-1", "property": "Bader charges", "method": {"name": "r²SCAN+rVV10, with Bader's analysis of the density", "program": "our DFT code", "known_error": "In our tests on over 100 crystals, our DFT code's and VASP's mean charges of an element differed by 0.01 e in the median, and by about 0.3 e at most, in perchlorates, where our DFT code's match a calculation with all the electrons."}, "notes": ["Sites are numbered by element in the order of the structure's list, and are given only where an element's atoms differ by 0.05 e or more.", "A Bader charge is not an oxidation state: in a salt it's usually smaller, and in an alloy it also counts how the atoms share the space.", "Our own script averages the atoms' charges, and gives any maximum of the density on a bond between two like atoms of a non-metal or metalloid to those atoms.", "The values leave out spin–orbit coupling.", "The remaining notes are on the crystal's structure and ground state.", "Without a U, the gap in r²SCAN+rVV10 of a compound with moments on an open d shell can be several times too narrow.", "r²SCAN+rVV10 can choose the wrong magnetic order, or give one to a crystal that really has none."], "caution": "The crystal's structure or ground state is in some doubt; see the notes after the results.", "values": {"mean_charges_e": {"Li": 0.91, "Pd": 1.4, "I": 2.71, "O": -1.09}, "charges_of_unlike_sites_e": {"O1": -1.03, "O2": -1.13, "O3": -1.13, "O4": -1.08, "O5": -1.07, "O6": -1.14}, "mean_basin_volumes_Å3": {"Li": 2.9, "Pd": 12.5, "I": 15.8, "O": 14.4}}, "structure": {"cell": {"a": 4.873, "b": 6.223, "c": 8.301, "alpha": 89.89, "beta": 89.63, "gamma": 90.73}, "sites": [["Li", "1a", 0, 0, 0], ["Pd", "1c", 0, 0.5, 0], ["I", "2i", 0.0207, 0.7513, 0.6562], ["I", "2i", 0.477, 0.7571, 0.2628], ["O", "2i", 0.1477, 0.7483, 0.8693], ["O", "2i", 0.2412, -0.0215, 0.5979], ["O", "2i", 0.2461, 0.5426, 0.5849], ["O", "2i", 0.2682, 0.2447, 0.8969], ["O", "2i", 0.2599, 0.5244, 0.1877], ["O", "2i", 0.263, 0.969, 0.1885]], "relaxed_in": "r²SCAN+rVV10", "starting_structure": "a guess, made by putting other elements into another crystal's structure, and relaxing or resizing it with learned potentials"}, "ground_state": {"method": "r²SCAN+rVV10", "program": "our DFT code", "energy_above_hull_meV_per_atom": 2, "magnetic_order": "antiferromagnetic"}, "notes_on_the_results": {"notes": ["The remaining notes are on the crystal's structure and ground state.", "The crystal's relaxation moved far from the starting structure."]}, "run_times": {"this_property": ["Our DFT code, r²SCAN+rVV10 single point with Bader charges (36 atoms, 84 k-points, spin-polarised): 53 s on 16 vCPUs (AMD EPYC)."]}}